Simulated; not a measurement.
{"formula": "Fr2Cu2TiTe4", "space_group": "C222", "property": "effective masses", "method": {"name": "r²SCAN+rVV10 without spin–orbit coupling or phonons, as the bare bands' conductivity masses, averaged over each edge's carriers at 300 K", "program": "The DFT code and BoltzTraP2 26.3.1", "known_error": "In our tests against HSE06 with spin–orbit coupling, r²SCAN's mean masses were 8% off for the electrons of 12 semiconductors and 13% off for the holes of nine, which were mostly too light."}, "notes": ["A carrier's mass is the harmonic mean over directions.", "The distance to the next band is the least at one k-point, among the states within 0.1 eV of the edge.", "Spin–orbit coupling on its heavy atoms can change the masses markedly.", "Coordinates of k are in the reciprocal axes of the conventional cell.", "The remaining notes are on the crystal's structure and ground state.", "Nearly all the compounds of Fr from which the hull is built are copies of like elements' compounds, so a missing competing phase is likelier than usual.", "r²SCAN+rVV10 puts Cu's and Ag's filled d levels too high, so such a compound's gap is typically 0.6 to 1.1 eV too narrow, and can close."], "structure": {"cell": {"a": 6.165, "b": 15.54, "c": 6.165}, "sites": [["Fr", "4k", 0.25, 0.25, 0.2534], ["Cu", "2a", 0, 0, 0], ["Cu", "2c", 0.5, 0, 0.5], ["Ti", "2b", 0, 0.5, 0], ["Te", "8l", 0.2498, 0.4065, 0.7508]], "relaxed_in": "r²SCAN+rVV10", "starting_structure": "a guess, made by putting other elements into another crystal's structure, with its cell estimated from like compounds, by learned potentials and a fit to DFT's volumes"}, "values": {"electron_mass_mₑ": 0.84, "electron_masses_by_direction_mₑ": {"along a": 0.57, "along c": 0.84, "along b": 1.6}, "electron_density_of_states_mass_mₑ": 0.85, "effective_density_of_conduction_states_at_300_K_per_cm3": 2e+19, "conduction_bottom_at": "zone-boundary point k = (0, 1, 0)", "distance_to_the_next_conduction_band_eV": 0.32, "hole_mass_mₑ": 1.2, "hole_masses_by_direction_mₑ": {"along b": 0.79, "along c": 1.3, "along a": 2.2}, "hole_density_of_states_mass_mₑ": 1.2, "effective_density_of_valence_states_at_300_K_per_cm3": 3.5e+19, "valence_top_at": "zone-boundary point k = (0, 0, 0.5)", "distance_to_the_next_valence_band_eV": 0.29}, "ground_state": {"method": "r²SCAN+rVV10", "program": "dft", "energy_above_hull_meV_per_atom": 0, "magnetic_order": "none"}, "run_times": {"this_property": ["r²SCAN+rVV10 single point with band energies (9 atoms, 36 k-points, bands at 42 k-points): 1.7 min on 4 vCPUs (Intel Xeon).", "r²SCAN+rVV10 single point with band energies, 4 runs (9 atoms, 36 k-points): from 69 s (bands at 248 k-points) to 1.7 min (bands at 249 k-points) on 16 vCPUs (Intel Xeon), summing to 6.1 min.", "BoltzTraP2, band interpolation and Boltzmann transport (9 atoms, 5 bands, 499 irreducible k-points): 5 s on 4 vCPUs (Intel Xeon).", "Together these used 1.7 vCPU-hours."]}}